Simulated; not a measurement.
{"series": "Adsorption of the hydrides of Si, P, S and Cl on hydroxylated MgO(111), with 13.1 bridging OH per nm²", "what_changes": "the element", "about": "These values are gathered from the members' own records, and the series may have further members that aren't given here. A pair of members is compared in the methods that have both. The methods disagree on it if two put it in opposite orders, each by more than any stated margin, and it's otherwise too close to tell if one is within that margin. Signs are counted likewise. A percentage is null where the mean size is within the margin. Agreement between methods doesn't show that they're right.", "quantities": [{"quantity": "adsorption energy, in eV", "methods_and_checks": ["Plane-wave PAW DFT, with one adsorbate in a periodic slab's cell. A learned potential proposed the poses, r²SCAN+rVV10 relaxed the best, and the other functionals took its lowest structure, which they relaxed again on metals and left as it was elsewhere, so another form may be lower in them. Each value is for the lowest structure found in which the adsorbate stays whole, counted from the clean slab and the free adsorbate, and is negative for binding. A member that reacted in every start, or in effect in its lowest structure, is missing. Reactions weren't searched for and no barrier was calculated, so a member with no remark on a lower product may be only metastable too. Members can also differ in their cell, as each one's coverage shows, and unlike surfaces in their slab's thickness and in how fully they're ended."], "members": [{"member": "SiH4", "note": "1.1 per nm²; no bond to the surface; its class is unchecked against measurements", "r²SCAN+rVV10": -0.19, "rev-vdW-DF2": -0.17, "RPBE-D3": -0.25, "HSE06-D3": -0.29, "ωB97M-V": -0.2}, {"member": "PH3", "note": "1.1 per nm²; no bond to the surface; its class is unchecked against measurements", "r²SCAN+rVV10": -0.2, "rev-vdW-DF2": -0.17, "RPBE-D3": -0.24, "HSE06-D3": -0.29, "ωB97M-V": -0.2}, {"member": "H2S", "note": "1.1 per nm²; hydrogen-bonded; its class is unchecked against measurements", "r²SCAN+rVV10": -0.34, "rev-vdW-DF2": -0.31, "RPBE-D3": -0.41, "HSE06-D3": -0.41, "ωB97M-V": -0.26}, {"member": "HCl", "note": "1.1 per nm²; no bond to the surface; the search also met a lower product of a reaction, at -1.10 eV in r²SCAN+rVV10; its class is unchecked against measurements", "r²SCAN+rVV10": -0.15, "rev-vdW-DF2": -0.13, "RPBE-D3": -0.17, "HSE06-D3": -0.19, "ωB97M-V": -0.15}], "agreement": {"margin": 0.05, "all methods": {"on_each_member's_sign": {"agree": 4, "disagree": 0}, "on_each_pair's_order": {"agree": 3, "disagree": 0, "too_close_to_tell": 3}}, "rev-vdW-DF2 against r²SCAN+rVV10": {"on_each_member's_sign": {"agree": 4, "disagree": 0}, "on_each_pair's_order": {"agree": 3, "disagree": 0, "too_close_to_tell": 3}, "mean_difference": 0.025, "mean_absolute_difference_as_percent_of_the_mean_size": 11.4, "mean_absolute_difference_in_changes_between_members_as_percent_of_their_mean_size": 6.9}, "RPBE-D3 against r²SCAN+rVV10": {"on_each_member's_sign": {"agree": 4, "disagree": 0}, "on_each_pair's_order": {"agree": 3, "disagree": 0, "too_close_to_tell": 3}, "mean_difference": -0.0475, "mean_absolute_difference_as_percent_of_the_mean_size": 21.6, "mean_absolute_difference_in_changes_between_members_as_percent_of_their_mean_size": 29.3}, "HSE06-D3 against r²SCAN+rVV10": {"on_each_member's_sign": {"agree": 4, "disagree": 0}, "on_each_pair's_order": {"agree": 3, "disagree": 0, "too_close_to_tell": 3}, "mean_difference": -0.075, "mean_absolute_difference_as_percent_of_the_mean_size": 34.1, "mean_absolute_difference_in_changes_between_members_as_percent_of_their_mean_size": 34.5}, "ωB97M-V against r²SCAN+rVV10": {"on_each_member's_sign": {"agree": 4, "disagree": 0}, "on_each_pair's_order": {"agree": 3, "disagree": 0, "too_close_to_tell": 3}, "mean_difference": 0.0175, "mean_absolute_difference_as_percent_of_the_mean_size": 10.2, "mean_absolute_difference_in_changes_between_members_as_percent_of_their_mean_size": 46.6}}}]}